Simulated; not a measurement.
{"reaction": "Sc(NH2)2Br + NH3 → Sc(NH2)3 + HBr", "what": "Protolysis in the gas: the NH2 of NH3 takes the place of Br on Sc, and that leaves with its H.", "about": "One reaction of two uncharged molecules in the gas. The first is a precursor for atomic layer or chemical vapour deposition, a fragment of one or the product of its earlier exchanges, and the other a co-reactant, etchant, by-product or radical that it may meet. Such reactions run where doses overlap, and are only analogues of those on a surface. The reaction was listed by rule, so the same pair may react faster in another way, and its molecules may never have been made. Each is taken as a monomer, though some, such as BH3 and many of Al's, dimerise. Formulas show which atoms are joined, and no multiple bonds.", "method": {"program": "PySCF 2.15.1, in Gaussian basis sets with density fitting. Elements beyond Kr have scalar-relativistic core potentials, and lighter ones no relativity.", "search": "The learned potential OrbMol-v2 searched each molecule's shapes, conformers and spins. It sought the path from random guesses with the bonds half made, and by drawing the free molecules together, and followed each saddle down on both sides. Isomers of one complex are taken to interconvert freely.", "structures": "The lowest few forms of each molecule and the lowest path's saddles were relaxed in ωB97X-D3(BJ), in def2-TZVP with def2-SVP on C and H. So were that path's intermediates, and the reactants' complex and the deepest one where the potential binds them by over 34 kJ/mol, in one whole spin. That functional also gave the harmonic vibrations (by finite differences), the dipoles, the Mayer bond orders and the Hirshfeld charges, whose free atoms are spherical, spin-restricted Hartree–Fock ones.", "energies": "Single points on those structures in def2-TZVPD, with no counterpoise correction. ωB97M-V is the main method, and each molecule has the spin that is lowest in it. Open shells are unrestricted, and so is a singlet saddle, pair's complex or molecule with a partly filled d shell, where ωB97X-D3(BJ) finds that lower. Those states were tested for stability only in that functional, from which the others start. The d⁰ molecules of Cr, Ru and Os were tested too, unless a doubt says otherwise, but are taken as open shells only where all four functionals prefer that by 8 kJ/mol or more, since exact exchange favours it. Other singlet molecules are restricted and untested. r²SCAN has no exact exchange, and usually puts barriers too low. Spin–orbit coupling is left out, but for the levels of free O, OH and halogen atoms, which are from separate first-order PBE0 runs in our DFT code.", "CCSD(T)": "On restricted Hartree–Fock orbitals with a frozen core, in def2-TZVPP, plus MP2's change on going to def2-QZVPP. It isn't extrapolated to a complete basis. Transition metals' outer s and p shells, and the d shells of Ga to Br and In to I, are correlated in these valence bases with no counterpoise correction, which overbinds their saddles and complexes (by up to 26 kJ/mol, or 39%, in a few tests in MP2).", "thermal_terms": "Ideal gases at 1 bar, of rigid rotors with unscaled harmonic vibrations, each in one conformer. The entropy of modes under about 100 cm⁻¹ is damped by Grimme's formula. All the methods share these terms.", "rates": "Transition-state theory from the free reactants over each saddle, with Eckart's tunnelling. That is in series with their meeting, as hard spheres 5 Å across, and with the products' parting, by detailed balance with such a meeting (or for a single product, with its falling apart at kT/h). They're forward rates, in the limit of high pressure, with any complex in a steady state. An error of 10 kJ/mol changes one eightfold at 300 °C. The shared entropies' error can be tenfold too, and isn't in the spread."}, "known_errors": ["Against measurements on small molecules, ωB97M-V missed three of our five marks. Its reaction enthalpies are off by 7 kJ/mol on average (8%) in 27 cases with no transition metal, which passed, and by 20 (24%) in 14 with one, which missed. Its 16 rates of abstraction are off threefold on average, which passed. Its 12 other rates are off twentyfold, and their changes between like cases by 106%, which missed. The worst are its only two of transition metals: Ti(NMe2)4 with NH3 is ten million times too slow, for no known reason, and Fe(CO)4 with H2, which changes spin, 20,000 times too fast. Its 20 activation energies are off by 7 kJ/mol (42%), which missed. In that order CCSD(T), which lacks that Ti case, is off by 6%, 16%, elevenfold, eightfold and 21%. Four more cases have no calculated rate. Nearly all the rates are of silanes and germanes, and none is of Mo, W, Ru, Rh or Ir, nor of an exchange between centres, a silylation, an addition to an oxo or a transfer of O.", "In 47 random cases with a rate, most of them small, a separate search from other random starts gave one over ten times higher in 1 (2%), by 300,000 times, and over ten times lower in 2.", "DFT refines only the potential's lowest saddle for a stage, unless that fails. "], "molecules": {"Sc(NH2)2Br": {"spin": "singlet", "reacting_bonds": ["Sc–Br 2.48 Å, order 0.94"], "charges_e": ["Sc +0.71"], "dipole_D": 3.43, "symmetry_number": 2}, "NH3": {"spin": "singlet", "reacting_bonds": ["H–N 1.01 Å, order 1.00"], "dipole_D": 1.7, "symmetry_number": 3}, "Sc(NH2)3": {"spin": "singlet", "reacting_bonds": ["Sc–N 2.00 Å, order 0.96"], "charges_e": ["Sc +0.76"], "dipole_D": 0.0, "symmetry_number": 6}, "HBr": {"spin": "singlet", "reacting_bonds": ["H–Br 1.42 Å, order 0.99"], "dipole_D": 0.95, "symmetry_number": 1}}, "reaction_enthalpy_at_298_K_kJ_mol": {"ωB97M-V": 124.3, "PW6B95-D3(BJ)": 128.0, "PBE0-D3(BJ)": 128.6, "r²SCAN-D4": 128.7, "CCSD(T)": 124.6, "range": "4.4 kJ/mol, 3% of their mean size", "signs": "agree"}, "of_which_zero_point_kJ_mol": -13.8, "reaction_entropy_at_298_K_J_mol_K": -7.1, "ωB97M-V_reaction_free_energy_at_1_bar_kJ_mol": {"100 °C": 126.7, "200 °C": 126.7, "300 °C": 126.5, "400 °C": 126.0}, "paths": [{"whole_spin": "singlet", "tries": 76, "path": "The lowest found. A lower one may exist.", "stages": [{"no_barrier": "On the potential the free products can fall together into the reactants' complex with no barrier. ωB97X-D3(BJ) single points at 25 places on that approach, from +0 to -285 kJ/mol over those molecules in their lowest spins, show none over 4 kJ/mol, though one between two of them wouldn't show, and that functional and basis tend to bind more than ωB97M-V does."}], "lowest_complexes_found": [{"what": "the reactants' complex", "enthalpy_over_the_free_reactants_at_298_K_kJ_mol": {"ωB97M-V": -117.3, "PW6B95-D3(BJ)": -112.4, "PBE0-D3(BJ)": -116.7, "r²SCAN-D4": -116.1, "range": "4.9 kJ/mol, 4% of their mean size", "signs": "agree"}, "entropy_at_298_K_J_mol_K": -125.7, "parting": ["Sc–Br 2.52 Å, order 0.86", "H–N 1.02 Å, order 0.96"], "forming": ["Sc–N 2.30 Å, order 0.35", "H–Br 3.18 Å, order 0.00"], "charge_on_the_first_reactants_atoms_e": -0.27}]}], "rates": {"no_saddle": "The methods enter only by the reaction's free energy, so their agreement says nothing of the rate's error.", "°C": [100, 200, 300, 400], "log10_rate_constant_cm3_per_molecule_and_s": {"ωB97M-V": [-27.2, -23.4, -20.9, -19.1], "PW6B95-D3(BJ)": [-27.7, -23.8, -21.2, -19.4], "PBE0-D3(BJ)": [-27.8, -23.9, -21.3, -19.5], "r²SCAN-D4": [-27.8, -23.9, -21.3, -19.5], "CCSD(T)": [-27.2, -23.4, -20.9, -19.1], "range": [0.6, 0.5, 0.4, 0.4]}, "ωB97M-V_log10_chance_per_collision": [-18.0, -14.2, -11.8, -10.0], "ωB97M-V_limited_at_300_°C_by": "the products' parting, so this is only a ceiling, and the need to line up can make the real rate far lower"}, "doubts": ["Some of these results are doubtful; see the notes after them."], "notes_on_the_results": {"doubts": ["At 100 °C and 1 bar a complex's free energy in ωB97M-V is 70 kJ/mol under both the free reactants' and the products'. So once collisions have cooled it the pair can be held there, and the products may come far more slowly than this rate, which counts only free reactants."]}, "run_times": ["search over shapes, conformers and spins, with the learned potential OrbMol-v2, 4 runs (2 to 10 atoms): 12 to 26 s each on 4 vCPUs (AMD EPYC, Intel Xeon).", "ωB97X-D3(BJ) relaxations and vibrations, and single points in four functionals, in PySCF, 2 runs (8 to 10 atoms): 142 to 357 s each on 8 vCPUs (AMD EPYC).", "ωB97X-D3(BJ) relaxations and vibrations, and single points in four functionals, in PySCF, 2 runs (2 to 4 atoms): 10 to 16 s each on 4 vCPUs (AMD EPYC).", "search for a reaction's path, with the learned potential OrbMol-v2 (12 atoms): 324 s on 16 vCPUs (AMD EPYC).", "ωB97X-D3(BJ) single points along a path, in PySCF (12 atoms): 199 s on 8 vCPUs (AMD EPYC).", "ωB97X-D3(BJ) relaxation of a complex, its vibrations, and single points in four functionals, in PySCF (12 atoms): 550 s on 8 vCPUs (AMD EPYC).", "CCSD(T) in a triple-zeta basis, and MP2 in that and a quadruple-zeta one, in PySCF, 2 runs (8 to 10 atoms): 557 to 653 s each on 8 vCPUs (AMD EPYC).", "CCSD(T) in a triple-zeta basis, and MP2 in that and a quadruple-zeta one, in PySCF, 2 runs (2 to 4 atoms): 6 to 8 s each on 4 vCPUs (AMD EPYC)."]}